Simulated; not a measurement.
{"title": "Diffusion of Os through ZrN, as an interstitial", "series": ["Guests in ZrN, between the sites", "Os in conducting nitrides, between the sites"], "method": "Plane-wave PAW DFT in our DFT code, in a neutral periodic cell of the ideal crystal, of fixed size, at 0 K, with no zero-point energy or spin–orbit coupling. The learned potential PET-OMat-S 1.0 proposed starting structures, and gives none of the values. r²SCAN relaxed them with quicker settings: a 2×2×2 k-mesh, a smearing of 0.2 eV, coarser grids, larger cores for a host's late metals, and plane waves that fade out around 390 eV. r²SCAN's energies are single points at those structures, on a 6×6×6 mesh (interpolated from a coarser one) with that cutoff at 570 eV and a search for lower electronic and magnetic states, and are extrapolated from a smearing of 0.1 eV to none. PBEsol, RPBE and optB86b-vdW gave single points on the coarse mesh, with spin only where r²SCAN has moments and with those structures stretched to each one's own lattice, and take r²SCAN's correction for the mesh.", "search": "The potential found 7 forms and tried 53 paths between them. r²SCAN then made 12 relaxations, screened the saddles that could matter by single points, and made 4 climbing-image elastic bands, from bent starts. No saddle's vibrations were calculated. The search lets the guest push out a host atom that stays near, but adds no other defect to the ideal crystal. This is diffusion through the perfect lattice, while in a real film grain boundaries are often much faster.", "definitions": "The migration barrier is the highest saddle of the lowest path found on which the guest can travel without end, over the defect's lowest form. The highest saddle over the guest's own element is the solution energy plus the barrier. The guest comes from hexagonal close-packed Os. A relaxation volume is by how much the defect would swell a free crystal, and directions are on the conventional cell's three axes.", "known_errors": "Interstitials' barriers in compounds haven't been checked against measurements. In tests, a final mesh 1.6 times as dense moved 9 barriers by 0.01 eV on average (0.4% of their size, and 0.03 eV at most), and 21 vacancies' formation energies by 0.03 eV on average (1.4% of their size, and 0.13 eV at most). Cells of twice the size moved 14 barriers by 0.09 eV on average (3.0% of their size, and 0.39 eV at most), and 12 vacancies' formation energies by 0.07 eV on average (2.3% of their size, and 0.29 eV at most). VASP in our DFT code's place moved 7 barriers by 0.01 eV on average (0.3% of their size, and 0.02 eV at most), and 4 vacancies' formation energies by 0.01 eV on average (0.3% of their size, and 0.02 eV at most). The search can miss a lower path or form. Of 53 routes that a test searched again, twice as hard and with other potentials, 4 ended with a saddle or a resting form over 0.1 eV lower, and 2 with one that much higher, by up to 23% of the barrier. ", "host": {"name": "ZrN", "structure": "rock salt", "space_group": "Fm-3m (225)", "r²SCAN lattice constants, Å": [4.586, 4.586, 4.586], "r²SCAN bulk modulus, GPa": 262, "supercell": "128 sites, at least 12.97 Å from their images", "formation energy, eV per atom": {"r²SCAN": -1.94, "PBEsol": -1.94, "RPBE": -1.54, "optB86b-vdW": -1.95}, "r²SCAN mean Bader charges, e": {"Zr": 1.98, "N": -1.98}, "r²SCAN chemical potentials, in eV from the pure elements'": {"Zr-rich (where N vacancies cost nothing)": {"Zr": -0.4, "N": -3.48}, "N-rich (where Zr vacancies cost nothing)": {"Zr": -2.62, "N": -1.26}}}, "values": {"migration barrier, eV": {"r²SCAN": 0.39, "PBEsol": 0.56, "RPBE": 0.37, "optB86b-vdW": 0.44}, "solution energy, eV": {"r²SCAN": 9.84, "PBEsol": 10.12, "RPBE": 9.54, "optB86b-vdW": 9.96}, "highest saddle over the guest's own element, eV": {"r²SCAN": 10.23, "PBEsol": 10.68, "RPBE": 9.91, "optB86b-vdW": 10.4}, "directions": "That barrier is for travel in all three dimensions.", "with the guest never resting on a host atom's site": {"lowest such form over the lowest of all, eV": {"r²SCAN": 0.07, "PBEsol": 0.0, "RPBE": 0.0, "optB86b-vdW": 0.0}, "migration barrier from that form, eV": {"r²SCAN": 0.33, "PBEsol": 0.56, "RPBE": 0.37, "optB86b-vdW": 0.44}}, "agreement": "r²SCAN, PBEsol, RPBE and optB86b-vdW put the migration barrier from 0.37 to 0.56 eV, a spread of 49% of r²SCAN's value."}, "rates": {"about": "Each is log₁₀ of a rate in s⁻¹, as ν exp(−E/kT) with that functional's energy. ν is 1.2 THz, the frequency in a sine-shaped well of the limiting hop's r²SCAN height, length and mass. That leaves out the entropy and the number of equivalent hops, which can add two or more decades, and an error of 0.1 eV is 0.75 decades at 400 °C.", "one interstitial's passages over the highest saddle": {"100 °C": {"r²SCAN": 6.8, "PBEsol": 4.5, "RPBE": 7.1, "optB86b-vdW": 6.2}, "400 °C": {"r²SCAN": 9.1, "PBEsol": 7.9, "RPBE": 9.3, "optB86b-vdW": 8.8}, "800 °C": {"r²SCAN": 10.2, "PBEsol": 9.5, "RPBE": 10.4, "optB86b-vdW": 10.0}}}, "the lowest form, in r²SCAN": {"form": "The guest is on a site of N, 0.15 Å from its centre. An atom of N lies off the sites, 1.96 Å from the guest.", "guest's nearest atoms' distances, Å": {"N": [1.96], "Zr": [2.4, 2.4, 2.4]}, "guest's Bader charge, e": -1.45, "guest's Bader volume, Å³": 20.0, "guest's moment, μB": 0.0, "relaxation volume, Å³": 27.4, "atoms around the guest (x y z from it, Å)": "N 1.13 1.13 1.13; Zr 0.10 -2.40 0.10; Zr 0.10 0.10 -2.40; Zr -2.40 0.09 0.10; Zr 0.07 2.57 0.07; Zr 0.07 0.07 2.57; Zr 2.57 0.07 0.07; N -2.29 -2.29 0.10; N -2.29 0.10 -2.29; N 0.10 -2.29 -2.29; N -2.25 0.09 2.44; N -2.25 2.44 0.09; N 0.09 2.43 -2.25; N 0.09 -2.25 2.43; N 2.44 0.09 -2.25; N 2.44 -2.25 0.09"}, "the highest saddle, in r²SCAN": {"on a hop in which": "the guest moves 1.88 Å", "guest's nearest atoms' distances, Å": {"N": [2.02, 2.02], "Zr": [2.25, 2.25]}, "guest's Bader charge, e": -0.52, "guest's Bader volume, Å³": 16.0, "guest's moment, μB": 0.0, "relaxation volume, Å³": 27.3, "atoms around the guest (x y z from it, Å)": "N -1.43 1.43 0.00; N 1.43 -1.43 0.00; Zr 1.59 1.59 0.01; Zr -1.59 -1.59 0.00; Zr 1.14 -1.14 -2.23; Zr -1.14 1.14 -2.23; Zr 1.14 -1.14 2.23; Zr -1.14 1.14 2.23; N 1.25 1.25 -2.35; N -1.25 -1.25 -2.35; N -1.25 -1.25 2.35; N 1.25 1.25 2.35"}, "path": {"about": "Energies here are r²SCAN's with the quicker settings, over form A, which is the lowest with the final ones. These hops can be repeated without end, and each round advances the guest by 1.62 Å along [0 1 -1] on average.", "forms": {"A": {"energy, eV": 0.0, "form": "The guest is on a site of N, 0.15 Å from its centre. An atom of N lies off the sites, 1.96 Å from the guest."}, "B": {"energy, eV": 0.04, "form": "The guest lies off the sites, 1.19 Å from the nearest. Empty or shared site: Zr (1.2 Å from the guest). An atom of Zr (2.3 Å from the guest) lies off the sites, 2.09 Å from an atom of N."}}, "hops": [{"from": "B", "to": "B", "in which": "the guest moves 1.88 Å"}]}, "run_times": ["r²SCAN relaxation of the perfect supercell, in our DFT code (128 atoms): 57 s on 16 vCPUs (AMD EPYC).", "r²SCAN single points at the full cutoff, on the fine mesh with a search for lower electronic states, and on the coarse mesh, in our DFT code (128 atoms): 404 s on 32 vCPUs (AMD EPYC).", "single points in PBEsol, RPBE, optB86b-vdW, in our DFT code (128 atoms): 198 s on 8 vCPUs (AMD EPYC).", "relaxations of a reference crystal or molecule in each functional, in our DFT code, 8 runs (2 atoms): 7 to 32 s each on 8 vCPUs (AMD EPYC, Intel Xeon).", "a search for forms and paths with the learned potential PET-OMat-S 1.0, which only proposes structures (129 atoms): 656 s on 8 vCPUs (AMD EPYC).", "a stretch of the search for the lowest path, which is many r²SCAN relaxations and elastic bands, in our DFT code (129 atoms): 143 s on one H100.", "r²SCAN single points at the full cutoff, on the fine mesh with a search for lower electronic states, and on the coarse mesh, in our DFT code, 4 runs (129 atoms): 37 to 40 s each on one H100.", "single points in PBEsol, RPBE, optB86b-vdW, in our DFT code (129 atoms): 31 s on one H100."]}